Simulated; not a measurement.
{"formula": "Sr5Si3H", "space_group": "I4/mcm", "property": "orbital make-up of the electronic states", "method": {"name": "r²SCAN, with Löwdin's projections of the states", "program": "our DFT code", "known_error": "In our tests on 61 crystals, our DFT code and VASP agreed within 0.05 eV on a centre and 1 point on a share nine times in ten, but another choice of orbitals often changes a share by 10 to 60% of itself, and typically moves a centre by 0.1 eV, or by 0.3 for an early metal's d and 0.7 for a metal's p."}, "notes": ["Our DFT code projects the states on free atoms' orbitals, made orthogonal by Löwdin's method, and our own script averages over energy, so counts and shares are approximate.", "A shell's centre is the mean energy of the middle 80% of its filled states, over all its element's atoms, and its marks are the means around their 10% and 90% points. Its count includes its share of the bonds, so a formally empty shell has one too.", "Energies are from the Fermi level, and states are counted down to −12 eV, or −17 for Si 3p. A shell may have gaps between its marks, so its centre is a mean and needn't be a level. Weight in a distant band can pull a mark far out, and the centre too.", "Densities of states are of both spins, and are converged to about 5%, except beside narrow peaks and in dips. Those at the Fermi level are averaged over about 0.1 eV, so beside a steep edge they take in its tail.", "The rest of the states lies in shells that aren't named, such as most elements' outer s, or in no orbital, as between the atoms. Most metals' empty p shells aren't projected on, so their neighbours' counts and shares take in part of that weight.", "The empty d shell of Sr is projected on for the shares, and not for the counts.", "The d shell of Sr is wide enough to take in part of the neighbours' states, so its weight at the Fermi level can be too high."], "caution": "The crystal's structure or ground state is in some doubt; see the notes after the results.", "values": {"filled_shells": {"Si 3p": {"electrons_per_atom": 4.0, "centre_eV": -1.2, "lower_mark_eV": -3.0, "upper_mark_eV": -0.2}, "H 1s": {"electrons_per_atom": 1.6, "centre_eV": -3.7, "lower_mark_eV": -3.9, "upper_mark_eV": -2.0}}, "states_at_the_fermi_level_per_eV_per_atom": 0.46, "mean_states_per_eV_per_atom_in_ranges_from_the_fermi_level": {"−1.5 to 0 eV": 0.72, "−0.3 to 0 eV": 0.7, "0 to 0.3 eV": 0.29, "0 to 1.5 eV": 0.21}, "shares_at_the_fermi_level_percent": {"Si 3p": 56, "Sr 4d": 39, "the rest": 5}, "states_at_the_fermi_level_per_eV_per_atom_of_its_element": {"Sr 4d": 0.32, "Si 3p": 0.77, "H 1s": 0.004}}, "structure": {"cell": {"a": 8.092, "c": 15.639}, "sites": [["Sr", "4c", 0, 0, 0], ["Sr", "16l", 0.17, 0.67, 0.1497], ["Si", "4a", 0, 0, 0.25], ["Si", "8h", 0.3953, 0.8953, 0], ["H", "4b", 0, 0.5, 0.25]], "relaxed_in": "r²SCAN", "starting_structure": "a guess, made by putting other elements into another crystal's structure, and relaxing or resizing it with learned potentials"}, "ground_state": {"method": "r²SCAN", "program": "our DFT code", "energy_above_hull_meV_per_atom": 2, "magnetic_order": "ferromagnetic", "kind_of_order_is_decided_in_this_method": false}, "notes_on_the_results": {"notes": ["Within 1.5 eV of the Fermi level the density of states, per eV and atom and averaged over about 0.1 eV, is highest (1.27) at −0.60 eV. It stays above half of that from −1.13 to −0.08 eV. Unaveraged, it is under 0.002, as in a gap or a very light band, from about +0.58 to +0.88 eV.", "The remaining notes are on the crystal's structure and ground state.", "The magnetic order is undecided, since a rougher run with opposed spins, which are slight within the atomic spheres, ended near or below parallel spins and wasn't followed up. DFT often gives a metal weak moments that the real one lacks, so this one's may not be real."]}, "run_times": {"this_property": ["Our DFT code, r²SCAN single point with density of states, 2 runs (18 atoms, 5×5×5 k-mesh, 9×9×9 k-mesh for the density of states, spin-polarised): 82 to 86 s each on 16 vCPUs (Intel Xeon).", "Of these, the runs added for the analysis of the shells (methods run: r²SCAN) used 22 vCPU-minutes.", "Of these, the runs added for the analysis of the Fermi level (methods run: r²SCAN) used 23 vCPU-minutes.", "A calculation may also rest on runs that weren't added for it."]}}